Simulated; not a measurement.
{"material": "I4/mmm Li₂CN₂(101) on P-1 HfZrO₄(101) [baddeleyite (-101)]", "family": "junctions of semiconductors and insulators", "design": {"substrate": "HfZrO4", "film": "Li2CN2", "fit": 1}, "method": "One abrupt interface between two stoichiometric slabs in vacuum, at 0 K, with the film strained to the substrate. Indices are on the axes of each space group's standard setting. Each crystal was relaxed beforehand in r²SCAN+rVV10 in VASP. The learned potential PET-MAD ranked its faces and endings, and with D3 chose the arrangement, and but for magnetic metals and some other magnets set the film's thinning and inner displacements and each slab's far face, which DFT holds as they are. r²SCAN+rVV10 in our DFT code (PAW, 480 eV, dipole correction) relaxed up to 6 Å on each side of the interface, and the same atoms of each slab alone, for up to three pairs of endings. The values are those of the pair with the highest work of separation less the cost of its two cuts, which is the potential's less what the bare slabs gain in DFT. Band edges are those of the unstrained bulk crystals in HSE06, plus any spin–orbit shift from r²SCAN in VASP, lined up by the atoms' potentials in each slab's middle, and followed to the interface along any field there.", "check_against_measurements": {"summary": "The valence offsets were compared with published measurements on 103 pairs, whatever face was measured, and the conduction offsets on 40, many of them derived from measured gaps. They were 0.91 and 0.93 eV off (root mean square). Half of the valence offsets were within 0.38 eV, but 19 missed by over 1 eV, and the worst by 3.9 eV. Sorted afterwards, those with a face that is said to be made neutral by a partly filled plane, or with a warning of a field, did no better than predicting no change, and those with a gap of over 6 eV were about 1.2 eV off. The work and the dipole are unchecked. About a fifth of the library was added after this comparison: most of its magnets, ordered alloys and semimetals, every crystal of over 24 atoms, and those with Pr, Nd or a noble gas.", "properties": {"valence offset": {"bar": "missed, with a mean error in a change of 0.92 eV, against a bar of 0.35 and 1.76 for predicting no change", "least_change_taken_as_resolved": "0.95 eV"}, "conduction offset": {"bar": "missed, with a mean error in a change of 0.70 eV, against a bar of 0.35 and 1.42 for predicting no change", "least_change_taken_as_resolved": "0.95 eV"}}}, "known_limit": "Our DFT code often warns that a k-mesh, which is shifted off Γ, lacks the crystal's symmetry. For 107 bulk crystals with that warning, the HSE06 gaps were within 0.1 eV of VASP's. Its effect on the slabs is untested.", "warnings": ["Under this face, HfZrO₄'s ordered cell has planes with unlike shares of Hf and Zr, where a random alloy's are alike. So its bare levels and the values belong to this ordering and ending, and needn't be the alloy's.", "HfZrO₄ is a small ordered cell, which stands for a crystal whose mixed atoms are usually disordered. Its gap and band edges may differ from a random one's by a few tenths of an eV.", "Nothing tests how far the two crystals would react in time, or whether this interface could be grown. Other faces, endings or oxygen contents can give very different values."], "caution": "Some of these results are doubtful; see the notes after them.", "substrate": {"formula": "HfZrO4", "space_group": "P-1", "lattice_lengths_A": [5.118, 5.194, 5.295], "face": "(101)", "cells_in_the_ending": 1, "outer_planes_before_relaxing": "O, HfO at 0.7 Å, HfO at 1.1 Å, O₂ at 1.9 Å (the cut goes through a plane of O₂, and leaves it partly filled, with O)", "on_the_relaxed_bare_face": "each element's outermost atom lies at a depth of 0.0 Å for O, 0.9 Å for Hf and 2.6 Å for Zr", "hse06_gap_eV": 5.37, "r2scan_rvv10_gap_without_spin_orbit_coupling_eV": 4.29, "spin_orbit_coupling_included": true, "bare_ionisation_energy_eV": 7.59, "bare_electron_affinity_eV": 2.23}, "film": {"formula": "Li2CN2", "space_group": "I4/mmm", "lattice_lengths_A": [3.635, 3.635, 8.727], "face": "(101)", "cells_in_the_ending": 1, "outer_planes_before_relaxing": "Li, N at 0.4 Å, C at 0.8 Å, N at 1.3 Å", "on_the_relaxed_bare_face": "each element's outermost atom lies at a depth of 0.0 Å for Li, 0.3 Å for N and 0.7 Å for C", "note": "The lattice lengths are the unstrained crystal's, and the bare levels the strained film's.", "hse06_gap_eV": 4.92, "r2scan_rvv10_gap_without_spin_orbit_coupling_eV": 3.94, "spin_orbit_coupling_included": false, "bare_ionisation_energy_eV": 5.16, "bare_electron_affinity_eV": 0.24}, "fit": "4 cells of Li₂CN₂(101) on 2 of HfZrO₄(101), with [1-1-1] along [010], in 70.0 Å² and 240 atoms; the film is strained by +2.7% and −0.8% in the plane and +0.0% along its normal", "values": {"valence_offset_eV": 1.21, "conduction_offset_eV": 0.76, "work_of_separation_J_per_m2": 1.2, "shortest_distance_across_A": 1.79, "interface_dipole_eV": -1.22, "alignment": "staggered (type II), with the lower conduction edge in HfZrO₄ and the higher valence edge in Li₂CN₂"}, "standard_errors": {}, "definitions": {"valence_offset_eV": "The film's valence edge less the substrate's.", "conduction_offset_eV": "The film's conduction edge less the substrate's.", "work_of_separation_J_per_m2": "The energy to part the interface into two relaxed slabs, with the film still strained.", "shortest_distance_across_A": "The shortest distance between an atom of the substrate and one of the film.", "interface_dipole_eV": "How far joining raises the film's levels against the substrate's, from where a common vacuum level puts them."}, "search": ["the learned potential PET-MAD, with D3's dispersion, relaxed 64 placings of 2 pairs of endings, and has a work of separation of 1.22 J/m² for this one", "HfZrO₄ ends, before relaxing and in one cell of its face, in O, HfO at 0.7 Å, HfO at 1.1 Å, O₂ at 1.9 Å (the cut goes through a plane of O₂, and leaves it partly filled, with O)", "Li₂CN₂ ends, before relaxing and in one cell of its face, in Li, N at 0.4 Å, C at 0.8 Å, N at 1.3 Å", "HfZrO₄'s indices are on its ordered cell's axes, and its (101) is the (-101) face of its parent baddeleyite"], "other_endings": ["in the same DFT with HfZrO₄ ending in O, ZrO at 0.7 Å, ZrO at 1.1 Å, O₂ at 1.9 Å (the cut goes through a plane of O₂, and leaves it partly filled, with O), which ranks 0.09 J/m² behind: valence offset +1.37 eV, conduction offset +0.92 eV, dipole −0.93 eV and work of separation 1.12 J/m², with a bare ionisation energy of 7.47 eV for HfZrO₄ and Li–O nearest across (its joined cell's furthest atom, of Li, moved 1.45 Å; less sure, for a rearranged joined cell)"], "bonding": "shortest distance across 1.79 Å (Li–O, the film's atom first); contacts within 1.17 times their covalent radii and 0.7 Å of both atoms' shortest: Li–O 10.0 per nm² at 1.79–2.07 Å, N–Hf 4.3 per nm² at 2.18–2.34 Å, C–Hf 2.9 per nm² at 2.70–2.85 Å", "structure": {"cell_A": [[5.194, 0.0, 0.0], [0.002, 13.476, 0.0], [0.0, 0.0, 53.76]], "symbols": "O Zr O O Zr O O Hf O O Hf O O Zr O O Zr O O Hf O O Hf O O Zr O O Zr O O Hf O O Hf O O Zr O O Zr O O Hf O O Hf O O Zr O O Zr O O Hf O O Hf O O Zr O O Zr O O Hf O O Hf O O Zr O O Zr O O Hf O O Hf O O Zr O O Zr O O Hf O O Hf O O Zr O O Zr O O Hf O O Hf O O Zr O O Zr O O Hf O O Hf O Li N C N Li Li N C N Li Li N C N Li Li N C N Li Li N C N Li Li N C N Li Li N C N Li Li N C N Li Li N C N Li Li N C N Li Li N C N Li Li N C N Li Li N C N Li Li N C N Li Li N C N Li Li N C N Li Li N C N Li Li N C N Li Li N C N Li Li N C N Li Li N C N Li Li N C N Li Li N C N Li Li N C N Li", "substrate_atoms": 120, "positions_from_the_learned_potential_A": [[4.85, 0.86, 7.4], [5.08, 5.8, 8.35], [4.02, 3.84, 8.32], [1.3, 4.19, 8.54], [0.15, 2.32, 8.72], [1.01, 0.34, 9.39], [3.56, 6.02, 9.58], [2.81, 4.04, 10.02], [3.92, 2.04, 10.23], [1.41, 2.52, 10.56], [2.45, 0.57, 10.77], [1.79, 5.34, 11.3], [4.36, 4.21, 11.49], [5.02, 2.32, 12.16], [3.99, 0.32, 12.31], [1.32, 0.79, 12.55], [0.27, 5.52, 12.66], [0.92, 3.59, 13.33], [3.5, 2.49, 13.52], [2.85, 0.53, 14.13], [3.89, 5.29, 14.28], [1.4, 5.77, 14.54], [2.43, 3.79, 14.68], [1.78, 1.84, 15.3], [4.37, 0.73, 15.49], [5.01, 5.52, 16.13], [3.96, 3.54, 16.27], [1.31, 4.02, 16.52], [0.26, 2.03, 16.65], [0.9, 0.09, 17.3], [3.49, 5.72, 17.49], [2.84, 3.77, 18.1], [3.88, 1.78, 18.25], [1.38, 2.27, 18.51], [2.42, 0.28, 18.65], [1.77, 5.07, 19.26], [4.35, 3.96, 19.46], [5.0, 2.02, 20.1], [3.95, 0.03, 20.24], [1.3, 0.51, 20.48], [0.25, 5.27, 20.62], [0.89, 3.32, 21.27], [3.48, 2.21, 21.46], [2.82, 0.28, 22.08], [3.88, 5.03, 22.26], [1.36, 5.5, 22.49], [2.39, 3.51, 22.64], [1.71, 1.6, 23.2], [4.28, 0.44, 23.52], [5.0, 5.25, 24.1], [3.91, 3.34, 24.3], [1.31, 3.75, 24.51], [0.22, 1.77, 24.68], [1.09, 6.58, 25.08], [3.89, 5.41, 25.88], [2.75, 3.46, 26.15], [3.86, 1.48, 26.14], [1.34, 1.98, 26.49], [2.46, 13.43, 26.49], [1.71, 4.95, 27.09], [4.85, 7.59, 7.4], [5.08, 12.54, 8.35], [4.02, 10.57, 8.32], [1.3, 10.93, 8.54], [0.15, 9.06, 8.72], [1.02, 7.08, 9.39], [3.56, 12.76, 9.58], [2.81, 10.78, 10.02], [3.92, 8.78, 10.23], [1.41, 9.25, 10.56], [2.45, 7.31, 10.77], [1.79, 12.08, 11.3], [4.36, 10.95, 11.49], [5.03, 9.06, 12.16], [3.99, 7.06, 12.31], [1.32, 7.52, 12.55], [0.27, 12.26, 12.66], [0.92, 10.33, 13.33], [3.5, 9.22, 13.52], [2.85, 7.27, 14.13], [3.89, 12.03, 14.28], [1.4, 12.51, 14.54], [2.43, 10.53, 14.68], [1.78, 8.58, 15.3], [4.37, 7.47, 15.49], [5.01, 12.26, 16.13], [3.96, 10.28, 16.27], [1.31, 10.75, 16.52], [0.26, 8.77, 16.65], [0.9, 6.83, 17.3], [3.49, 12.46, 17.49], [2.84, 10.5, 18.1], [3.88, 8.52, 18.25], [1.38, 9.01, 18.51], [2.42, 7.02, 18.65], [1.77, 11.81, 19.26], [4.36, 10.7, 19.46], [5.0, 8.75, 20.1], [3.95, 6.77, 20.24], [1.3, 7.25, 20.48], [0.25, 12.01, 20.62], [0.89, 10.06, 21.27], [3.48, 8.95, 21.46], [2.81, 7.01, 22.09], [3.88, 11.77, 22.22], [1.38, 12.24, 22.46], [2.41, 10.25, 22.59], [1.68, 8.33, 23.17], [4.2, 7.15, 23.62], [5.01, 12.0, 24.04], [3.95, 10.03, 24.15], [1.33, 10.47, 24.46], [0.22, 8.49, 24.67], [1.05, 13.32, 25.09], [3.82, 12.09, 25.69], [2.75, 10.2, 25.94], [3.95, 8.46, 26.31], [1.43, 8.66, 26.4], [2.45, 6.77, 26.56], [1.83, 11.53, 27.05], [0.64, 10.15, 46.36], [0.71, 8.18, 46.04], [1.81, 7.79, 45.66], [2.91, 7.4, 45.28], [4.36, 8.77, 44.85], [2.97, 7.37, 43.2], [4.47, 8.73, 42.79], [0.36, 8.36, 42.35], [1.44, 7.99, 41.91], [2.96, 9.27, 41.56], [1.6, 7.84, 39.88], [3.12, 9.12, 39.52], [4.2, 8.81, 39.04], [0.1, 8.49, 38.56], [1.62, 9.77, 38.2], [0.26, 8.34, 36.52], [1.78, 9.62, 36.17], [2.86, 9.3, 35.69], [3.95, 8.99, 35.2], [0.27, 10.27, 34.85], [4.11, 8.84, 33.17], [0.4, 10.2, 32.78], [1.46, 9.74, 32.35], [2.52, 9.28, 31.93], [2.81, 7.35, 31.55], [2.35, 9.2, 29.77], [2.7, 7.26, 28.83], [4.74, 10.37, 29.37], [0.64, 9.86, 29.24], [0.15, 8.53, 27.8], [4.53, 6.78, 46.36], [4.61, 4.81, 46.04], [0.51, 4.42, 45.66], [1.61, 4.03, 45.28], [3.06, 5.41, 44.85], [1.68, 4.0, 43.2], [3.17, 5.36, 42.79], [4.25, 4.99, 42.35], [0.14, 4.62, 41.91], [1.66, 5.91, 41.56], [0.3, 4.47, 39.88], [1.82, 5.75, 39.52], [2.91, 5.44, 39.04], [3.99, 5.12, 38.56], [0.32, 6.4, 38.2], [4.15, 4.97, 36.52], [0.48, 6.25, 36.17], [1.56, 5.93, 35.69], [2.65, 5.62, 35.2], [4.17, 6.9, 34.85], [2.81, 5.47, 33.17], [4.37, 6.81, 32.76], [0.25, 6.43, 32.3], [1.33, 6.05, 31.86], [1.56, 4.04, 31.62], [1.44, 5.86, 29.65], [2.02, 3.77, 29.77], [3.9, 6.91, 28.87], [5.06, 6.58, 28.8], [5.09, 5.0, 27.5], [3.24, 3.41, 46.36], [3.31, 1.44, 46.04], [4.4, 1.05, 45.66], [0.31, 0.66, 45.28], [1.76, 2.04, 44.85], [0.38, 0.64, 43.2], [1.87, 1.99, 42.79], [2.95, 1.62, 42.35], [4.04, 1.25, 41.91], [0.36, 2.54, 41.56], [4.2, 1.1, 39.88], [0.52, 2.38, 39.52], [1.61, 2.07, 39.04], [2.69, 1.75, 38.56], [4.21, 3.03, 38.2], [2.86, 1.6, 36.52], [4.37, 2.88, 36.17], [0.26, 2.57, 35.69], [1.35, 2.25, 35.2], [2.87, 3.53, 34.85], [1.51, 2.1, 33.17], [3.04, 3.47, 32.87], [4.12, 3.12, 32.41], [5.19, 2.77, 31.94], [0.12, 0.75, 31.55], [0.19, 2.86, 29.89], [0.19, 0.84, 29.49], [2.94, 3.6, 29.0], [3.86, 3.44, 28.17], [4.92, 1.79, 27.65], [1.94, 0.04, 46.36], [2.01, 11.55, 46.04], [3.11, 11.16, 45.66], [4.21, 10.77, 45.28], [0.46, 12.14, 44.85], [4.27, 10.74, 43.2], [0.57, 12.1, 42.79], [1.65, 11.73, 42.35], [2.74, 11.36, 41.91], [4.26, 12.64, 41.56], [2.9, 11.21, 39.88], [4.42, 12.49, 39.52], [0.31, 12.17, 39.04], [1.39, 11.86, 38.56], [2.91, 13.14, 38.2], [1.56, 11.71, 36.52], [3.08, 12.99, 36.17], [4.16, 12.67, 35.69], [0.05, 12.36, 35.2], [1.57, 0.16, 34.85], [0.21, 12.21, 33.17], [1.69, 0.12, 32.78], [2.78, 13.22, 32.36], [3.87, 12.84, 31.93], [3.91, 10.79, 31.53], [3.88, 12.92, 29.79], [3.62, 10.87, 29.51], [1.3, 0.52, 29.11], [2.39, 0.17, 28.67], [1.88, 11.42, 28.83]], "relaxed_positions_A": [[4.85, 0.86, 7.4], [5.08, 5.8, 8.35], [4.02, 3.84, 8.32], [1.3, 4.19, 8.54], [0.15, 2.32, 8.72], [1.01, 0.34, 9.39], [3.56, 6.02, 9.58], [2.81, 4.04, 10.02], [3.92, 2.04, 10.23], [1.41, 2.52, 10.56], [2.45, 0.57, 10.77], [1.79, 5.34, 11.3], [4.36, 4.21, 11.49], [5.02, 2.32, 12.16], [3.99, 0.32, 12.31], [1.32, 0.79, 12.55], [0.27, 5.52, 12.66], [0.92, 3.59, 13.33], [3.5, 2.49, 13.52], [2.85, 0.53, 14.13], [3.89, 5.29, 14.28], [1.4, 5.77, 14.54], [2.43, 3.79, 14.68], [1.78, 1.84, 15.3], [4.37, 0.73, 15.49], [5.01, 5.52, 16.13], [3.96, 3.54, 16.27], [1.31, 4.02, 16.52], [0.26, 2.03, 16.65], [0.9, 0.09, 17.3], [3.49, 5.72, 17.49], [2.84, 3.77, 18.1], [3.88, 1.78, 18.25], [1.38, 2.27, 18.51], [2.42, 0.28, 18.65], [1.77, 5.07, 19.26], [4.35, 3.96, 19.46], [5.0, 2.02, 20.1], [3.95, 0.03, 20.24], [1.3, 0.51, 20.48], [0.25, 5.27, 20.62], [0.89, 3.32, 21.27], [3.48, 2.21, 21.46], [2.82, 0.28, 22.09], [3.88, 5.03, 22.25], [1.36, 5.5, 22.48], [2.4, 3.51, 22.64], [1.71, 1.59, 23.2], [4.28, 0.44, 23.5], [5.01, 5.25, 24.1], [3.91, 3.35, 24.29], [1.3, 3.74, 24.5], [0.22, 1.77, 24.68], [1.1, 6.57, 25.07], [3.89, 5.4, 25.87], [2.74, 3.46, 26.15], [3.85, 1.48, 26.14], [1.33, 1.98, 26.49], [2.44, 13.43, 26.49], [1.7, 4.95, 27.07], [4.85, 7.59, 7.4], [5.08, 12.54, 8.35], [4.02, 10.57, 8.32], [1.3, 10.93, 8.54], [0.15, 9.06, 8.72], [1.02, 7.08, 9.39], [3.56, 12.76, 9.58], [2.81, 10.78, 10.02], [3.92, 8.78, 10.23], [1.41, 9.25, 10.56], [2.45, 7.31, 10.77], [1.79, 12.08, 11.3], [4.36, 10.95, 11.49], [5.03, 9.06, 12.16], [3.99, 7.06, 12.31], [1.32, 7.52, 12.55], [0.27, 12.26, 12.66], [0.92, 10.33, 13.33], [3.5, 9.22, 13.52], [2.85, 7.27, 14.13], [3.89, 12.03, 14.28], [1.4, 12.51, 14.54], [2.43, 10.53, 14.68], [1.78, 8.58, 15.3], [4.37, 7.47, 15.49], [5.01, 12.26, 16.13], [3.96, 10.28, 16.27], [1.31, 10.75, 16.52], [0.26, 8.77, 16.65], [0.9, 6.83, 17.3], [3.49, 12.46, 17.49], [2.84, 10.5, 18.1], [3.88, 8.52, 18.25], [1.38, 9.01, 18.51], [2.42, 7.02, 18.65], [1.77, 11.81, 19.26], [4.36, 10.7, 19.46], [5.0, 8.75, 20.1], [3.95, 6.77, 20.24], [1.3, 7.25, 20.48], [0.25, 12.01, 20.62], [0.89, 10.06, 21.27], [3.48, 8.95, 21.46], [2.81, 7.01, 22.1], [3.88, 11.77, 22.21], [1.38, 12.23, 22.46], [2.41, 10.25, 22.6], [1.68, 8.33, 23.17], [4.19, 7.15, 23.63], [5.02, 11.99, 24.04], [3.95, 10.03, 24.15], [1.33, 10.47, 24.46], [0.23, 8.49, 24.68], [1.04, 13.31, 25.09], [3.79, 12.1, 25.66], [2.76, 10.2, 25.95], [3.97, 8.46, 26.31], [1.44, 8.65, 26.4], [2.46, 6.76, 26.56], [1.81, 11.54, 27.04], [0.64, 10.14, 46.33], [0.71, 8.18, 46.01], [1.8, 7.78, 45.64], [2.91, 7.39, 45.25], [4.35, 8.77, 44.82], [2.97, 7.37, 43.18], [4.46, 8.73, 42.77], [0.35, 8.35, 42.33], [1.43, 7.98, 41.89], [2.95, 9.27, 41.53], [1.6, 7.84, 39.85], [3.12, 9.11, 39.5], [4.2, 8.8, 39.01], [0.09, 8.48, 38.53], [1.61, 9.77, 38.18], [0.25, 8.33, 36.5], [1.77, 9.61, 36.14], [2.86, 9.3, 35.66], [3.94, 8.98, 35.18], [0.27, 10.26, 34.82], [4.1, 8.83, 33.14], [0.37, 10.21, 32.74], [1.43, 9.74, 32.34], [2.5, 9.28, 31.93], [2.77, 7.36, 31.56], [2.33, 9.19, 29.78], [2.68, 7.27, 28.83], [4.73, 10.36, 29.35], [0.63, 9.86, 29.23], [0.16, 8.53, 27.8], [4.53, 6.77, 46.33], [4.6, 4.81, 46.01], [0.5, 4.42, 45.64], [1.61, 4.02, 45.25], [3.05, 5.4, 44.82], [1.67, 4.0, 43.18], [3.16, 5.36, 42.77], [4.25, 4.98, 42.33], [0.14, 4.62, 41.89], [1.66, 5.9, 41.53], [0.3, 4.47, 39.85], [1.82, 5.74, 39.5], [2.9, 5.43, 39.01], [3.99, 5.11, 38.53], [0.31, 6.4, 38.18], [4.15, 4.96, 36.5], [0.47, 6.24, 36.14], [1.56, 5.93, 35.66], [2.64, 5.61, 35.18], [4.16, 6.89, 34.82], [2.81, 5.46, 33.14], [4.34, 6.81, 32.72], [0.23, 6.42, 32.28], [1.31, 6.04, 31.84], [1.54, 4.04, 31.6], [1.43, 5.85, 29.64], [1.99, 3.78, 29.74], [3.88, 6.9, 28.85], [5.04, 6.57, 28.75], [5.09, 4.99, 27.5], [3.23, 3.4, 46.33], [3.3, 1.44, 46.01], [4.4, 1.05, 45.64], [0.31, 0.65, 45.25], [1.75, 2.03, 44.82], [0.37, 0.63, 43.18], [1.86, 1.99, 42.77], [2.95, 1.61, 42.33], [4.03, 1.25, 41.89], [0.36, 2.53, 41.53], [4.19, 1.1, 39.85], [0.52, 2.38, 39.5], [1.6, 2.06, 39.01], [2.69, 1.74, 38.53], [4.21, 3.03, 38.18], [2.85, 1.6, 36.5], [4.37, 2.87, 36.14], [0.26, 2.56, 35.66], [1.34, 2.24, 35.18], [2.86, 3.53, 34.82], [1.51, 2.09, 33.14], [3.02, 3.46, 32.84], [4.1, 3.12, 32.38], [5.19, 2.78, 31.91], [0.1, 0.77, 31.55], [0.16, 2.87, 29.87], [0.21, 0.84, 29.49], [2.92, 3.61, 28.99], [3.86, 3.43, 28.17], [4.9, 1.79, 27.66], [1.93, 0.03, 46.33], [2.01, 11.54, 46.01], [3.1, 11.15, 45.64], [4.2, 10.76, 45.25], [0.46, 12.14, 44.82], [4.27, 10.74, 43.18], [0.57, 12.09, 42.77], [1.65, 11.72, 42.33], [2.73, 11.35, 41.89], [4.25, 12.64, 41.53], [2.9, 11.2, 39.85], [4.42, 12.48, 39.5], [0.31, 12.17, 39.01], [1.39, 11.85, 38.53], [2.91, 13.13, 38.18], [1.55, 11.7, 36.5], [3.07, 12.98, 36.14], [4.16, 12.67, 35.66], [0.05, 12.35, 35.18], [1.56, 0.16, 34.82], [0.21, 12.2, 33.14], [1.67, 0.12, 32.74], [2.77, 13.22, 32.33], [3.86, 12.85, 31.91], [3.86, 10.8, 31.54], [3.89, 12.93, 29.8], [3.6, 10.86, 29.49], [1.32, 0.52, 29.1], [2.42, 0.18, 28.66], [1.87, 11.42, 28.83]], "largest_force_eV_per_A": 0.074}, "notes_on_the_results": {"warnings": ["HfZrO₄'s bare levels, and so the dipole, are those of its partly filled plane, and may be far from a real surface's. So may the line-up, where the crystals hardly bond.", "The joined cell has rearranged, moving an atom of Li in Li₂CN₂ by 1.5 Å, and another search could end elsewhere."]}, "run_times": ["structure search with the learned potential PET-MAD and D3 (240 atoms): 811 s on 16 vCPUs (Intel Xeon).", "r²SCAN+rVV10 potentials and edges of a bulk crystal in our DFT code, 2 runs (5 to 12 atoms): 3 to 6 s each on 16 vCPUs (AMD EPYC).", "HSE06 band edges of a bulk crystal in our DFT code, 2 runs (5 to 12 atoms): 5 to 9 s each on 16 vCPUs (AMD EPYC).", "r²SCAN+rVV10 relaxation of a slab in our DFT code, 5 runs (120 to 240 atoms): 117 to 1,677 s each on 16 vCPUs (Intel Xeon).", "r²SCAN+rVV10 single point of a slab in our DFT code, 5 runs (120 to 240 atoms): 51 to 372 s each on 16 vCPUs (Intel Xeon)."]}